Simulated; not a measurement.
{"series": "The 180° wall on (100), with the tetragonal pattern kept and the polar layers in register, moving so that each oxygen stays within its own tetrahedron of cations, in ZrO₂, on its own relaxed lattice, with a defect at (0.25, 0.75, 0.25) of the non-polar parent's cell, in a supercell of 192 sites", "what_changes": "the defect", "about": "These values are gathered from the members' own records, and the series may have further members that aren't given here. A pair of members is compared in the methods that have both. The methods disagree on it if two put it in opposite orders, each by more than any stated margin, and it's otherwise too close to tell if one is within that margin. Signs are counted likewise. A percentage is null where the mean size is within the margin. Agreement between methods doesn't show that they're right.", "quantities": [{"quantity": "the defect's binding energy to the wall, in eV", "methods_and_checks": ["Plane-wave PAW DFT at 0 K in the DFT code. The structures are r²SCAN+rVV10's, and the other methods are single points on those, scaled to their own lattices. No measured binding energy was found. In cells of 1.5 to 2.25 times the area, those of 54 cases in wurtzites changed on average by 7% of their mean size (one more took another form), three in PbTiO₃ by 27% and nine in HfO₂ by 23%."], "members": [{"member": "N in place of O, with a charge of −1", "note": "A free wall's step shifts one domain by 0.6 Å against the other. The fixed cell hinders that, which favours places midway through a step. The clean barrier in this cell is 16% below that of the same wall in its narrowest cell, for equal areas.", "r²SCAN+rVV10": 0.104, "r²SCAN": 0.093, "PBEsol": 0.099, "LDA": 0.12, "HSE06": 0.102}, {"member": "a proton bound to O, with a charge of +1", "note": "In 1 of the 13 states, which are marked below, the proton is hopping between two oxygens. Their energies include that hop, so no binding, barrier or difference between the domains is given that would rest on them. A free wall's step shifts one domain by 0.6 Å against the other. The fixed cell hinders that, which favours places midway through a step. The clean barrier in this cell is 16% below that of the same wall in its narrowest cell, for equal areas.", "r²SCAN+rVV10": -0.008, "r²SCAN": -0.008, "PBEsol": -0.003, "LDA": 0.004, "HSE06": -0.007}, {"member": "a vacancy of O, neutral", "note": "At 1 of its places the flat wall was no minimum, and all or part of it moved with no barrier. A free wall's step shifts one domain by 0.6 Å against the other. The fixed cell hinders that, which favours places midway through a step. The clean barrier in this cell is 16% below that of the same wall in its narrowest cell, for equal areas.", "r²SCAN+rVV10": 0.182, "r²SCAN": 0.155, "PBEsol": 0.117, "LDA": 0.14, "HSE06": 0.128}, {"member": "a vacancy of O, with a charge of +2", "note": "In 2 of the 6 relaxed structures, which are marked below, a host atom lies over 1 Å from its place in the clean cell, so the defect has changed its form there. Any value that rests on them includes that change, which in so narrow a cell can take in a whole layer of oxygen. Such a layer can be half reversed, so the wall's stated distances are then only nominal, a lower form at one place may have been refused as another's, and one step's barrier isn't like for like with other defects'. At 5 of its places the flat wall was no minimum, and all or part of it moved with no barrier. A free wall's step shifts one domain by 0.6 Å against the other. The fixed cell hinders that, which favours places midway through a step. The clean barrier in this cell is 16% below that of the same wall in its narrowest cell, for equal areas.", "r²SCAN+rVV10": 0.603, "r²SCAN": 0.51, "PBEsol": 0.494, "LDA": 0.566, "HSE06": 0.441}], "agreement": {"margin": 0.02, "all methods": {"on_each_member's_sign": {"agree": 3, "disagree": 0, "too_close_to_tell": 1}, "on_each_pair's_order": {"agree": 5, "disagree": 0, "too_close_to_tell": 1}}, "r²SCAN against r²SCAN+rVV10": {"on_each_member's_sign": {"agree": 3, "disagree": 0, "too_close_to_tell": 1}, "on_each_pair's_order": {"agree": 6, "disagree": 0}, "mean_difference": -0.0327, "mean_absolute_difference_as_percent_of_the_mean_size": 14.6, "mean_absolute_difference_in_changes_between_members_as_percent_of_their_mean_size": 15.4}, "PBEsol against r²SCAN+rVV10": {"on_each_member's_sign": {"agree": 3, "disagree": 0, "too_close_to_tell": 1}, "on_each_pair's_order": {"agree": 5, "disagree": 0, "too_close_to_tell": 1}, "mean_difference": -0.0435, "mean_absolute_difference_as_percent_of_the_mean_size": 20.5, "mean_absolute_difference_in_changes_between_members_as_percent_of_their_mean_size": 21.0}, "LDA against r²SCAN+rVV10": {"on_each_member's_sign": {"agree": 3, "disagree": 0, "too_close_to_tell": 1}, "on_each_pair's_order": {"agree": 5, "disagree": 0, "too_close_to_tell": 1}, "mean_difference": -0.0128, "mean_absolute_difference_as_percent_of_the_mean_size": 11.9, "mean_absolute_difference_in_changes_between_members_as_percent_of_their_mean_size": 11.7}, "HSE06 against r²SCAN+rVV10": {"on_each_member's_sign": {"agree": 3, "disagree": 0, "too_close_to_tell": 1}, "on_each_pair's_order": {"agree": 6, "disagree": 0}, "mean_difference": -0.0542, "mean_absolute_difference_as_percent_of_the_mean_size": 24.4, "mean_absolute_difference_in_changes_between_members_as_percent_of_their_mean_size": 28.3}}}, {"quantity": "the highest climb to pass the defect, in the harder direction, less the clean wall's barrier, in eV", "methods_and_checks": ["Plane-wave PAW DFT at 0 K in the DFT code. The structures are r²SCAN+rVV10's, and the other methods are single points on those, scaled to their own lattices. These barriers are for a periodic cell, and none has been checked against a measurement. In AlN eight defects' effects on one changed by 100% of their mean size, on average, in a cell of twice the area."], "members": [{"member": "N in place of O, with a charge of −1", "note": "A free wall's step shifts one domain by 0.6 Å against the other. The fixed cell hinders that, which favours places midway through a step. The clean barrier in this cell is 16% below that of the same wall in its narrowest cell, for equal areas. Switching carries the defect along, and a wall that leaves it behind wasn't calculated.", "r²SCAN+rVV10": 0.115, "r²SCAN": 0.095, "PBEsol": 0.107, "LDA": 0.14, "HSE06": 0.103}, {"member": "a vacancy of O, neutral", "note": "At 1 of its places the flat wall was no minimum, and all or part of it moved with no barrier. A free wall's step shifts one domain by 0.6 Å against the other. The fixed cell hinders that, which favours places midway through a step. The clean barrier in this cell is 16% below that of the same wall in its narrowest cell, for equal areas. Switching carries the defect along, and a wall that leaves it behind wasn't calculated.", "r²SCAN+rVV10": 0.197, "r²SCAN": 0.165, "PBEsol": 0.138, "LDA": 0.168, "HSE06": 0.133}, {"member": "a vacancy of O, with a charge of +2", "note": "In 2 of the 6 relaxed structures, which are marked below, a host atom lies over 1 Å from its place in the clean cell, so the defect has changed its form there. Any value that rests on them includes that change, which in so narrow a cell can take in a whole layer of oxygen. Such a layer can be half reversed, so the wall's stated distances are then only nominal, a lower form at one place may have been refused as another's, and one step's barrier isn't like for like with other defects'. At 5 of its places the flat wall was no minimum, and all or part of it moved with no barrier. A free wall's step shifts one domain by 0.6 Å against the other. The fixed cell hinders that, which favours places midway through a step. The clean barrier in this cell is 16% below that of the same wall in its narrowest cell, for equal areas. Switching carries the defect along, and a wall that leaves it behind wasn't calculated.", "r²SCAN+rVV10": 0.611, "r²SCAN": 0.52, "PBEsol": 0.502, "LDA": 0.571, "HSE06": 0.452}], "agreement": {"margin": 0.02, "all methods": {"on_each_member's_sign": {"agree": 3, "disagree": 0}, "on_each_pair's_order": {"agree": 3, "disagree": 0}}, "r²SCAN against r²SCAN+rVV10": {"on_each_member's_sign": {"agree": 3, "disagree": 0}, "on_each_pair's_order": {"agree": 3, "disagree": 0}, "mean_difference": -0.0477, "mean_absolute_difference_as_percent_of_the_mean_size": 15.5, "mean_absolute_difference_in_changes_between_members_as_percent_of_their_mean_size": 14.3}, "PBEsol against r²SCAN+rVV10": {"on_each_member's_sign": {"agree": 3, "disagree": 0}, "on_each_pair's_order": {"agree": 3, "disagree": 0}, "mean_difference": -0.0587, "mean_absolute_difference_as_percent_of_the_mean_size": 19.1, "mean_absolute_difference_in_changes_between_members_as_percent_of_their_mean_size": 20.4}, "LDA against r²SCAN+rVV10": {"on_each_member's_sign": {"agree": 3, "disagree": 0}, "on_each_pair's_order": {"agree": 3, "disagree": 0}, "mean_difference": -0.0147, "mean_absolute_difference_as_percent_of_the_mean_size": 10.2, "mean_absolute_difference_in_changes_between_members_as_percent_of_their_mean_size": 13.1}, "HSE06 against r²SCAN+rVV10": {"on_each_member's_sign": {"agree": 3, "disagree": 0}, "on_each_pair's_order": {"agree": 3, "disagree": 0}, "mean_difference": -0.0783, "mean_absolute_difference_as_percent_of_the_mean_size": 25.5, "mean_absolute_difference_in_changes_between_members_as_percent_of_their_mean_size": 29.6}}}]}